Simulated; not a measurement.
{"reaction": "InCl3 + Zn(C2H5)2 → In(C2H5)Cl2 + Zn(C2H5)Cl", "what": "Exchange of ligands in the gas: Cl on In changes places with C2H5 on the Zn of Zn(C2H5)2.", "about": "One reaction of two uncharged molecules in the gas. The first is a precursor for atomic layer or chemical vapour deposition, a fragment of one or the product of its earlier exchanges, and the other a co-reactant, etchant, by-product or radical that it may meet. Such reactions run where doses overlap, and are only analogues of those on a surface. The reaction was listed by rule, so the same pair may react faster in another way, and its molecules may never have been made. Each is taken as a monomer, though some, such as BH3 and many of Al's, dimerise. Formulas show which atoms are joined, and no multiple bonds.", "method": {"program": "PySCF 2.15.1, in Gaussian basis sets with density fitting. Elements beyond Kr have scalar-relativistic core potentials, and lighter ones no relativity.", "search": "The learned potential OrbMol-v2 searched each molecule's shapes, conformers and spins. It sought the path from random guesses with the bonds half made, and by drawing the free molecules together, and followed each saddle down on both sides. Isomers of one complex are taken to interconvert freely.", "structures": "The lowest few forms of each molecule and the lowest path's saddles were relaxed in ωB97X-D3(BJ), in def2-TZVP with def2-SVP on C and H. So were that path's intermediates, and the reactants' complex and the deepest one where the potential binds them by over 34 kJ/mol, in one whole spin. That functional also gave the harmonic vibrations (by finite differences), the dipoles, the Mayer bond orders and the Hirshfeld charges, whose free atoms are spherical, spin-restricted Hartree–Fock ones.", "energies": "Single points on those structures in def2-TZVPD, with no counterpoise correction. ωB97M-V is the main method, and each molecule has the spin that is lowest in it. Open shells are unrestricted, and so is a singlet saddle, pair's complex or molecule with a partly filled d shell, where ωB97X-D3(BJ) finds that lower. Those states were tested for stability only in that functional, from which the others start. The d⁰ molecules of Cr, Ru and Os were tested too, unless a doubt says otherwise, but are taken as open shells only where all four functionals prefer that by 8 kJ/mol or more, since exact exchange favours it. Other singlet molecules are restricted and untested. r²SCAN has no exact exchange, and usually puts barriers too low. Spin–orbit coupling is left out, but for the levels of free O, OH and halogen atoms, which are from separate first-order PBE0 runs in our DFT code.", "CCSD(T)": "On restricted Hartree–Fock orbitals with a frozen core, in def2-TZVPP, plus MP2's change on going to def2-QZVPP. It isn't extrapolated to a complete basis. Transition metals' outer s and p shells, and the d shells of Ga to Br and In to I, are correlated in these valence bases with no counterpoise correction, which overbinds their saddles and complexes (by up to 26 kJ/mol, or 39%, in a few tests in MP2).", "thermal_terms": "Ideal gases at 1 bar, of rigid rotors with unscaled harmonic vibrations, each in one conformer. The entropy of modes under about 100 cm⁻¹ is damped by Grimme's formula. All the methods share these terms.", "rates": "Transition-state theory from the free reactants over each saddle, with Eckart's tunnelling. That is in series with their meeting, as hard spheres 5 Å across, and with the products' parting, by detailed balance with such a meeting (or for a single product, with its falling apart at kT/h). They're forward rates, in the limit of high pressure, with any complex in a steady state. An error of 10 kJ/mol changes one eightfold at 300 °C. The shared entropies' error can be tenfold too, and isn't in the spread."}, "known_errors": ["Against measurements on small molecules, ωB97M-V missed three of our five marks. Its reaction enthalpies are off by 7 kJ/mol on average (8%) in 27 cases with no transition metal, which passed, and by 20 (24%) in 14 with one, which missed. Its 16 rates of abstraction are off threefold on average, which passed. Its 12 other rates are off twentyfold, and their changes between like cases by 106%, which missed. The worst are its only two of transition metals: Ti(NMe2)4 with NH3 is ten million times too slow, for no known reason, and Fe(CO)4 with H2, which changes spin, 20,000 times too fast. Its 20 activation energies are off by 7 kJ/mol (42%), which missed. In that order CCSD(T), which lacks that Ti case, is off by 6%, 16%, elevenfold, eightfold and 21%. Four more cases have no calculated rate. Nearly all the rates are of silanes and germanes, and none is of Mo, W, Ru, Rh or Ir, nor of an exchange between centres, a silylation, an addition to an oxo or a transfer of O.", "In 47 random cases with a rate, most of them small, a separate search from other random starts gave one over ten times higher in 1 (2%), by 300,000 times, and over ten times lower in 2.", "DFT refines only the potential's lowest saddle for a stage, unless that fails. "], "molecules": {"InCl3": {"spin": "singlet", "reacting_bonds": ["In–Cl 2.28 Å, order 1.06"], "charges_e": ["In +0.67"], "dipole_D": 0.01, "symmetry_number": 6}, "Zn(C2H5)2": {"spin": "singlet", "reacting_bonds": ["Zn–C 1.96 Å, order 0.97"], "charges_e": ["Zn +0.48"], "dipole_D": 0.13, "symmetry_number": 2}, "In(C2H5)Cl2": {"spin": "singlet", "reacting_bonds": ["In–C 2.12 Å, order 1.02"], "charges_e": ["In +0.62"], "dipole_D": 4.01, "symmetry_number": 1}, "Zn(C2H5)Cl": {"spin": "singlet", "reacting_bonds": ["Zn–Cl 2.11 Å, order 1.02"], "charges_e": ["Zn +0.50"], "dipole_D": 2.61, "symmetry_number": 1}}, "reaction_enthalpy_at_298_K_kJ_mol": {"ωB97M-V": -66.4, "PW6B95-D3(BJ)": -68.0, "PBE0-D3(BJ)": -68.2, "r²SCAN-D4": -67.3, "CCSD(T)": -64.9, "range": "3.3 kJ/mol, 5% of their mean size", "signs": "agree"}, "of_which_zero_point_kJ_mol": 2.4, "reaction_entropy_at_298_K_J_mol_K": 9.8, "ωB97M-V_reaction_free_energy_at_1_bar_kJ_mol": {"100 °C": -70.1, "200 °C": -70.9, "300 °C": -71.8, "400 °C": -72.6}, "paths": [{"whole_spin": "singlet", "tries": 80, "path": "The lowest found. A lower one may exist.", "stages": [{"no_barrier": "On the potential the free reactants can fall together into the products' complex with no barrier. ωB97X-D3(BJ) single points at 23 places on that approach, from +2 to -203 kJ/mol over those molecules in their lowest spins, show none over 4 kJ/mol, though one between two of them wouldn't show, and that functional and basis tend to bind more than ωB97M-V does."}], "lowest_complexes_found": [{"what": "the products' complex", "enthalpy_over_the_free_reactants_at_298_K_kJ_mol": {"ωB97M-V": -172.2, "PW6B95-D3(BJ)": -169.9, "PBE0-D3(BJ)": -173.1, "r²SCAN-D4": -175.3, "range": "5.4 kJ/mol, 3% of their mean size", "signs": "agree"}, "entropy_at_298_K_J_mol_K": -156.6, "parting": ["In–Cl 2.51 Å, order 0.47", "Zn–C 4.84 Å, order 0.00"], "forming": ["In–C 2.12 Å, order 1.04", "Zn–Cl 2.31 Å, order 0.59"], "other_bonds_between_the_two": ["Cl–Zn 2.34 Å, order 0.55"], "charge_on_the_first_reactants_atoms_e": -0.17}, {"what": "the reactants' complex", "enthalpy_over_the_free_reactants_at_298_K_kJ_mol": {"ωB97M-V": -38.8, "PW6B95-D3(BJ)": -37.2, "PBE0-D3(BJ)": -35.0, "r²SCAN-D4": -39.7, "range": "4.7 kJ/mol, 12% of their mean size", "signs": "agree"}, "entropy_at_298_K_J_mol_K": -172.6, "parting": ["In–Cl 2.31 Å, order 0.96", "Zn–C 1.98 Å, order 0.92"], "forming": ["In–C 3.29 Å, order 0.00", "Zn–Cl 3.00 Å, order 0.10"], "other_bonds_between_the_two": ["In–C 2.66 Å, order 0.23"], "charge_on_the_first_reactants_atoms_e": -0.02}]}], "rates": {"no_saddle": "The methods enter only by the reaction's free energy, so their agreement says nothing of the rate's error.", "°C": [100, 200, 300, 400], "log10_rate_constant_cm3_per_molecule_and_s": {"hard spheres": [-9.6, -9.6, -9.5, -9.5]}, "ωB97M-V_log10_chance_per_collision": [0.0, 0.0, 0.0, 0.0], "ωB97M-V_limited_at_300_°C_by": "the reactants' meeting, so this is only a ceiling, and the need to line up can make the real rate far lower"}, "run_times": ["search over shapes, conformers and spins, with the learned potential OrbMol-v2, 4 runs (4 to 15 atoms): 13 to 30 s each on 4 vCPUs (AMD EPYC).", "ωB97X-D3(BJ) relaxations and vibrations, and single points in four functionals, in PySCF, 3 runs (4 to 15 atoms): 74 to 303 s each on 8 vCPUs (AMD EPYC).", "ωB97X-D3(BJ) relaxations and vibrations, and single points in four functionals, in PySCF (9 atoms): 205 s on 4 vCPUs (AMD EPYC).", "search for a reaction's path, with the learned potential OrbMol-v2 (19 atoms): 758 s on 16 vCPUs (AMD EPYC).", "ωB97X-D3(BJ) single points along a path, in PySCF (19 atoms): 504 s on 16 vCPUs (AMD EPYC).", "ωB97X-D3(BJ) relaxation of a complex, its vibrations, and single points in four functionals, in PySCF, 2 runs (19 atoms): 1,201 to 1,860 s each on 16 vCPUs (AMD EPYC, Intel Xeon).", "CCSD(T) in a triple-zeta basis, and MP2 in that and a quadruple-zeta one, in PySCF, 2 runs (4 to 9 atoms): 120 to 350 s each on 8 vCPUs (AMD EPYC).", "CCSD(T) in a triple-zeta basis, and MP2 in that and a quadruple-zeta one, in PySCF, 2 runs (10 to 15 atoms): 434 to 1,568 s each on 16 vCPUs (AMD EPYC)."]}